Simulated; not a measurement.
{"formula": "BaLa2MnSe5", "space_group": "I4/mcm", "property": "magnetic ground state among collinear orders", "method": {"name": "r²SCAN+rVV10", "program": "dft", "known_error": "On insulators without a U in our tests, it told rightly whether a magnet has a net moment or is an antiferromagnet in 124 of 135, missed measured ordered moments by 0.4 μB on average, and gave an order to 9 of 22 that really have none. Its competing phases and elements may have used one too. Put on one zero, their energies agreed within 0.13 meV per atom in nine of ten, but about one magnetic run in fifty ended in another state."}, "notes": ["The moments are spins alone, and a site's is that within a sphere whose radius is about 0.4 of its atom's shortest bond.", "Without a U, the gap in r²SCAN+rVV10 of a compound with moments on an open d shell can be several times too narrow."], "caution": "Some of these results are doubtful; see the notes after them.", "values": {"magnetic_order": "antiferromagnetic", "kind_of_order_is_decided_in_this_method": true, "net_moment_μB_per_formula_unit": 0.0, "site_moments_μB": {"Mn": [4.09, -4.09]}, "list_of_orders": [{"order": "the ground state's order (spins opposed in all of the Mn–Mn pairs at 5.85 Å and all at 7.19 Å)", "energy_meV_per_magnetic_atom": -24}, {"order": "spins opposed in half of the Mn–Mn pairs at 5.85 Å and all at 7.19 Å", "energy_meV_per_magnetic_atom": -16.2}, {"order": "spins opposed in none of the Mn–Mn pairs at 5.85 Å and all at 7.19 Å", "energy_meV_per_magnetic_atom": -13.1}, {"order": "spins opposed in half of the Mn–Mn pairs at 5.85 Å and half at 7.19 Å", "energy_meV_per_magnetic_atom": -12.1}, {"order": "parallel spins", "energy_meV_per_magnetic_atom": 0}]}, "structure": {"cell": {"a": 8.274, "c": 14.383}, "sites": [["Ba", "4a", 0, 0, 0.25], ["La", "8h", 0.1591, 0.6591, 0], ["Mn", "4b", 0, 0.5, 0.25], ["Se", "4c", 0, 0, 0], ["Se", "16l", 0.1545, 0.6545, 0.3642]], "relaxed_in": "r²SCAN+rVV10", "starting_structure": "a guess, made by putting other elements into another crystal's structure, and relaxing or resizing it with learned potentials"}, "ground_state": {"method": "r²SCAN+rVV10", "program": "dft", "energy_above_hull_meV_per_atom": 0}, "notes_on_the_results": {"notes": ["By their coarse meshes of k-points, the list's energies can be several meV off.", "Spins are opposed in all of the Mn–Mn pairs at 5.85 Å and in all at 7.19 Å. The spins form alternating (101) layers, 3.6 Å apart.", "This is the lowest state found from seven collinear starts. The list's distances and energies, per Mn, are from rougher runs with fewer k-points, on the structure relaxed from parallel spins. With the full k-points, and relaxed only where that promised a gain, this state lies 24 meV per Mn below parallel spins. Relaxing this order promised next to no gain, so its structure is the one to which the parallel start relaxed. The list leaves out further states, from −10.2 up."]}}